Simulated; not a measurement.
{"series": "Y in place of Mo at the dislocations of Mo", "what_changes": "the dislocation", "about": "These values are gathered from the members' own records, and the series may have further members that aren't given here. A pair of members is compared in the methods that have both. The methods disagree on it if two put it in opposite orders, each by more than any stated margin, and it's otherwise too close to tell if one is within that margin. Signs are counted likewise. A percentage is null where the mean size is within the margin. Agreement between methods doesn't show that they're right.", "quantities": [{"quantity": "the binding energy at the best place found, in eV (positive for attraction)", "methods_and_checks": ["Plane-wave PAW DFT, on periodic arrays of dislocations 1 to 4 nm apart. PBEsol relaxed the structures, or RPBE those of Fe, Co and Ni, and the other methods are single points. This kind of calculation narrowly missed its check against measurements. r²SCAN gave 9 of 13 bindings within a factor of 1.5 (median error 18%), while H in Al, N in Fe, O in Ta and Ag in Al were 36 to 70% too weak. Differences between like cases had 13 of 16 signs right, but a median error of 53%, where 50% was allowed. That covers only the hosts Al, Fe, Ni, Cu, Ag, Ta and W."], "members": [{"member": "1/2⟨111⟩ edge dislocation", "PBEsol": 1.75, "r²SCAN": 1.91, "RPBE": 1.76}, {"member": "1/2⟨111⟩ screw dislocation", "PBEsol": 0.42, "r²SCAN": 0.56, "RPBE": 0.48}, {"member": "1/2⟨111⟩ 71° mixed dislocation", "note": "Its record lists doubts.", "PBEsol": 1.43, "r²SCAN": 1.61, "RPBE": 1.48}, {"member": "⟨100⟩ edge dislocation", "PBEsol": 2.49, "r²SCAN": 2.69, "RPBE": 2.47}], "agreement": {"margin": 0.03, "all methods": {"on_each_member's_sign": {"agree": 4, "disagree": 0}, "on_each_pair's_order": {"agree": 6, "disagree": 0}}, "r²SCAN against PBEsol": {"on_each_member's_sign": {"agree": 4, "disagree": 0}, "on_each_pair's_order": {"agree": 6, "disagree": 0}, "mean_difference": 0.17, "mean_absolute_difference_as_percent_of_the_mean_size": 11.2, "mean_absolute_difference_in_changes_between_members_as_percent_of_their_mean_size": 3.1}, "RPBE against PBEsol": {"on_each_member's_sign": {"agree": 4, "disagree": 0}, "on_each_pair's_order": {"agree": 6, "disagree": 0}, "mean_difference": 0.025, "mean_absolute_difference_as_percent_of_the_mean_size": 2.3, "mean_absolute_difference_in_changes_between_members_as_percent_of_their_mean_size": 4.3}}}]}